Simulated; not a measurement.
{"formula": "Gd4Zr3O12", "space_group": "P-1", "property": "infrared spectrum", "method": {"name": "PBEsol, from the harmonic vibrations at Γ and the Born charges", "program": "dft", "known_error": "In our tests of r²SCAN on 200 measured infrared and Raman lines of 41 crystals, half of the frequencies were within 1.6% and nine in ten within 7%, soft ones worst, but no intensity was compared with a measurement; none of those tests was in PBEsol."}, "notes": ["By symmetry, the optical modes are 27Ag, seen in Raman spectra alone; and 27Au, seen in infrared spectra alone.", "The lines are at their harmonic, transverse frequencies. Stability away from Γ wasn't calculated. Only some are described one by one, mostly the strongest. Intensities are areas, averaged over directions and for a mole of the formula as it's written. A relative one has the largest as 100, and is null where symmetry forbids the line. Only the main shares of the kinetic energy are given. A line with no motion named may still stretch bonds.", "The remaining notes are on the crystal's structure and ground state.", "The gap in r²SCAN is typically 20 to 30% too narrow, by our tests.", "r²SCAN can choose the wrong magnetic order, or give one to a crystal that really has none."], "caution": "The crystal's structure or ground state is in some doubt; see the notes after the results.", "values": {"infrared_active_lines": 27, "strongest_line_cm-1": 314, "its_intensity_km_per_mol": 3172, "total_intensity_km_per_mol": 20437, "highest_polar_longitudinal_frequency_cm-1": 687, "lines": [{"frequency_cm-1": 100, "symmetry": "Ag", "relative_intensity": null, "raman_active": true, "kinetic_energy": "Gd 72%, Zr 19%"}, {"frequency_cm-1": 262, "symmetry": "Au", "relative_intensity": 52, "raman_active": false, "kinetic_energy": "O 67%, Zr 22%"}, {"frequency_cm-1": 263, "symmetry": "Au", "relative_intensity": 46, "raman_active": false, "kinetic_energy": "Zr 52%, O 37%"}, {"frequency_cm-1": 314, "symmetry": "Au", "relative_intensity": 100, "raman_active": false, "kinetic_energy": "O 81%"}, {"frequency_cm-1": 325, "symmetry": "Au", "relative_intensity": 60, "raman_active": false, "kinetic_energy": "O 90%", "motion": "stretches Zr–O"}, {"frequency_cm-1": 336, "symmetry": "Au", "relative_intensity": 45, "raman_active": false, "kinetic_energy": "O 84%, Zr 15%"}, {"frequency_cm-1": 361, "symmetry": "Au", "relative_intensity": 56, "raman_active": false, "kinetic_energy": "O 82%, Zr 18%"}, {"frequency_cm-1": 379, "symmetry": "Au", "relative_intensity": 48, "raman_active": false, "kinetic_energy": "O 85%", "motion": "stretches Zr–O"}, {"frequency_cm-1": 407, "symmetry": "Au", "relative_intensity": 39, "raman_active": false, "kinetic_energy": "O 89%", "motion": "stretches Zr–O"}, {"frequency_cm-1": 699, "symmetry": "Ag", "relative_intensity": null, "raman_active": true, "kinetic_energy": "O 99%", "motion": "stretches Zr–O"}], "all_absorbing_lines_cm-1": [100, 118, 126, 132, 164, 179, 191, 202, 227, 262, 263, 285, 314, 325, 335, 336, 361, 372, 379, 401, 407, 470, 490, 505, 547, 555, 644], "their_relative_intensities": [1, 6, 1, 3, 4, 12, 16, 10, 16, 52, 46, 28, 100, 60, 28, 45, 56, 9, 48, 1, 39, 6, 28, 4, 6, 11, 10]}, "structure": {"cell": {"a": 6.37, "b": 6.435, "c": 6.637, "alpha": 99.89, "beta": 98.14, "gamma": 99.83}, "sites": [["Gd", "2i", 0.3004, 0.1345, 0.6091], ["Gd", "2i", 0.3849, 0.6998, 0.8666], ["Zr", "1a", 0, 0, 0], ["Zr", "2i", 0.1525, 0.601, 0.3321], ["O", "2i", 0.0152, 0.6806, 0.8765], ["O", "2i", 0.0785, 0.9068, 0.2992], ["O", "2i", 0.1688, 0.4316, 0.5743], ["O", "2i", 0.312, 0.0637, 0.9406], ["O", "2i", 0.4078, 0.8094, 0.5629], ["O", "2i", 0.4126, 0.5842, 0.1814]], "relaxed_in": "r²SCAN", "starting_structure": "a guess, made by putting other elements into another crystal's structure, and relaxing or resizing it with learned potentials"}, "ground_state": {"method": "r²SCAN", "program": "dft", "energy_above_hull_meV_per_atom": 0, "magnetic_order": "antiferromagnetic", "kind_of_order_is_decided_in_this_method": false}, "notes_on_the_results": {"notes": ["Perturbation theory here doesn't take r²SCAN with spin, so the crystal was relaxed again in PBEsol. These results are for that crystal, and the structure that is given is the one from which it began. The new cell is 2.0% smaller, and its gap on the k-mesh is 3.52 eV.", "The Born charges, as means over directions and each element's atoms, are 3.97 for Gd, 5.31 for Zr and −2.65 for O.", "The remaining notes are on the crystal's structure and ground state.", "Learned potentials relaxed some other structures of this formula and put them higher, and DFT didn't calculate them, so one may still be lower.", "The magnetic order is undecided, since the lowest states are too close to rank with confidence."]}, "run_times": {"this_property": ["PBEsol single point, 2 runs (38 atoms, spin-polarised): 38 s (96 k-points) and 43 s (24 k-points) on 16 vCPUs.", "PBEsol relaxation (38 atoms, 24 k-points, spin-polarised, 7 steps): 76 s on 16 vCPUs (AMD EPYC).", "PBEsol single point with band energies, 2 runs (38 atoms, 96 k-points, spin-polarised): 87 s (bands at 108 k-points) and 3.7 min (bands at 53 k-points) on 16 vCPUs.", "PBEsol DFPT Γ-point phonons, permittivity and Born charges with their ground state (38 atoms, 24 k-points, 32-point k-mesh for the field's response in a reduced basis, spin-polarised): 2.4 h on 16 vCPUs (AMD EPYC).", "Together these used 40 vCPU-hours."]}}